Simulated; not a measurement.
{"material": "I4/mmm Sr₂ZnN₂(001) on P-3m1 HfSe₂(0001)", "family": "junctions of semiconductors and insulators", "design": {"substrate": "HfSe2", "film": "Sr2ZnN2", "fit": 1}, "method": "One abrupt interface between two stoichiometric slabs in vacuum, at 0 K, with the film strained to the substrate. Indices are on the axes of each space group's standard setting. Each crystal was relaxed beforehand in r²SCAN+rVV10 in VASP. The learned potential PET-MAD ranked its faces and endings, and with D3 chose the arrangement, and but for magnetic metals and some other magnets set the film's thinning and inner displacements and each slab's far face, which DFT holds as they are. r²SCAN+rVV10 in our DFT code (PAW, 480 eV, dipole correction) relaxed up to 6 Å on each side of the interface, and the same atoms of each slab alone, for up to three pairs of endings. The values are those of the pair with the highest work of separation less the cost of its two cuts, which is the potential's less what the bare slabs gain in DFT. Band edges are those of the unstrained bulk crystals in HSE06, plus any spin–orbit shift from r²SCAN in VASP, lined up by the atoms' potentials in each slab's middle, and followed to the interface along any field there.", "check_against_measurements": {"summary": "The valence offsets were compared with published measurements on 103 pairs, whatever face was measured, and the conduction offsets on 40, many of them derived from measured gaps. They were 0.91 and 0.93 eV off (root mean square). Half of the valence offsets were within 0.38 eV, but 19 missed by over 1 eV, and the worst by 3.9 eV. Sorted afterwards, those with a face that is said to be made neutral by a partly filled plane, or with a warning of a field, did no better than predicting no change, and those with a gap of over 6 eV were about 1.2 eV off. The work and the dipole are unchecked. About a fifth of the library was added after this comparison: most of its magnets, ordered alloys and semimetals, every crystal of over 24 atoms, and those with Pr, Nd or a noble gas.", "properties": {"valence offset": {"bar": "missed, with a mean error in a change of 0.92 eV, against a bar of 0.35 and 1.76 for predicting no change", "least_change_taken_as_resolved": "0.95 eV"}, "conduction offset": {"bar": "missed, with a mean error in a change of 0.70 eV, against a bar of 0.35 and 1.42 for predicting no change", "least_change_taken_as_resolved": "0.95 eV"}}}, "known_limit": "Our DFT code often warns that a k-mesh, which is shifted off Γ, lacks the crystal's symmetry. For 107 bulk crystals with that warning, the HSE06 gaps were within 0.1 eV of VASP's. Its effect on the slabs is untested.", "warnings": ["Nothing tests how far the two crystals would react in time, or whether this interface could be grown. Other faces, endings or oxygen contents can give very different values."], "caution": "Some of these results are doubtful; see the notes after them.", "substrate": {"formula": "HfSe2", "space_group": "P-3m1", "lattice_lengths_A": [3.755, 3.755, 6.19], "face": "(0001)", "cells_in_the_ending": 1, "outer_planes_before_relaxing": "Se, Hf at 1.6 Å", "on_the_relaxed_bare_face": "each element's outermost atom lies at a depth of 0.0 Å for Se and 1.6 Å for Hf", "hse06_gap_eV": 1.0, "r2scan_rvv10_gap_without_spin_orbit_coupling_eV": 0.78, "spin_orbit_coupling_included": true, "bare_ionisation_energy_eV": 5.87, "bare_electron_affinity_eV": 4.87}, "film": {"formula": "Sr2ZnN2", "space_group": "I4/mmm", "lattice_lengths_A": [3.841, 3.841, 12.784], "face": "(001)", "cells_in_the_ending": 1, "outer_planes_before_relaxing": "SrN, Zn at 2.0 Å", "on_the_relaxed_bare_face": "each element's outermost atom lies at a depth of 0.0 Å for Sr, 0.2 Å for N and 2.1 Å for Zn", "note": "The lattice lengths are the unstrained crystal's, and the bare levels the strained film's.", "hse06_gap_eV": 1.62, "r2scan_rvv10_gap_without_spin_orbit_coupling_eV": 1.08, "spin_orbit_coupling_included": true, "bare_ionisation_energy_eV": 2.19, "bare_electron_affinity_eV": 0.57}, "fit": "5 cells of Sr₂ZnN₂(001) on 6 of HfSe₂(0001), with [010] along [11-20], in 73.3 Å² and 172 atoms; the film is strained by +1.6% and −2.2% in the plane and +0.3% along its normal", "values": {"valence_offset_eV": 0.35, "conduction_offset_eV": 0.97, "work_of_separation_J_per_m2": 0.79, "shortest_distance_across_A": 3.13, "interface_dipole_eV": -3.32, "alignment": "staggered (type II), with the lower conduction edge in HfSe₂ and the higher valence edge in Sr₂ZnN₂"}, "standard_errors": {"valence_offset_eV": 0.2, "conduction_offset_eV": 0.2, "interface_dipole_eV": 0.2}, "definitions": {"valence_offset_eV": "The film's valence edge less the substrate's.", "conduction_offset_eV": "The film's conduction edge less the substrate's.", "work_of_separation_J_per_m2": "The energy to part the interface into two relaxed slabs, with the film still strained.", "shortest_distance_across_A": "The shortest distance between an atom of the substrate and one of the film.", "interface_dipole_eV": "How far joining raises the film's levels against the substrate's, from where a common vacuum level puts them.", "standard_errors": "Rough allowances for tied endings, a field in a slab, charge in r²SCAN's bands or a semimetal's gap on the k-mesh. They aren't statistical, and leave out the method's own error."}, "search": ["the learned potential PET-MAD, with D3's dispersion, relaxed 32 placings, and has a work of separation of 0.85 J/m² for this one", "HfSe₂ ends, before relaxing and in one cell of its face, in Se, Hf at 1.6 Å", "Sr₂ZnN₂ ends, before relaxing and in one cell of its face, in SrN, Zn at 2.0 Å"], "other_endings": [], "bonding": "shortest distance across 3.13 Å (Sr–Se, the film's atom first); contacts within 1.17 times their covalent radii and 0.7 Å of both atoms' shortest: Sr–Se 13.7 per nm² at 3.13–3.68 Å", "structure": {"cell_A": [[3.755, 0.0, 0.0], [0.0, 19.51, 0.0], [0.0, 0.0, 61.44]], "symbols": "Se Hf Se Se Hf Se Se Hf Se Se Hf Se Se Hf Se Se Hf Se Se Hf Se Se Hf Se Se Hf Se Se Hf Se Se Hf Se Se Hf Se Se Hf Se Se Hf Se Se Hf Se Se Hf Se Se Hf Se Se Hf Se Se Hf Se Se Hf Se Se Hf Se Se Hf Se Se Hf Se Se Hf Se Sr N Zn N Sr Sr N Zn N Sr Sr N Zn N Sr Sr N Zn N Sr Sr N Zn N Sr Sr N Zn N Sr Sr N Zn N Sr Sr N Zn N Sr Sr N Zn N Sr Sr N Zn N Sr Sr N Zn N Sr Sr N Zn N Sr Sr N Zn N Sr Sr N Zn N Sr Sr N Zn N Sr Sr N Zn N Sr Sr N Zn N Sr Sr N Zn N Sr Sr N Zn N Sr Sr N Zn N Sr", "substrate_atoms": 72, "positions_from_the_learned_potential_A": [[1.87, 1.08, 6.63], [3.75, 19.5, 8.18], [3.75, 2.17, 9.74], [1.88, 1.08, 12.84], [0.0, 0.0, 14.4], [3.75, 2.17, 15.95], [1.88, 1.08, 19.03], [0.0, 0.0, 20.59], [3.75, 2.17, 22.14], [1.88, 1.09, 25.23], [0.0, 0.02, 26.77], [0.01, 2.17, 28.38], [3.75, 4.33, 6.63], [1.87, 3.25, 8.18], [1.88, 5.42, 9.74], [-0.0, 4.34, 12.84], [1.88, 3.25, 14.4], [1.88, 5.42, 15.95], [-0.0, 4.34, 19.03], [1.88, 3.25, 20.59], [1.88, 5.42, 22.14], [0.01, 4.32, 25.23], [1.88, 3.25, 26.76], [1.89, 5.41, 28.38], [1.87, 7.59, 6.63], [3.75, 6.5, 8.18], [3.75, 8.67, 9.74], [1.88, 7.59, 12.84], [-0.0, 6.5, 14.4], [3.75, 8.67, 15.95], [1.88, 7.59, 19.03], [-0.0, 6.5, 20.59], [3.75, 8.67, 22.14], [1.88, 7.55, 25.22], [0.01, 6.47, 26.76], [0.0, 8.69, 28.3], [3.75, 10.84, 6.63], [1.87, 9.75, 8.18], [1.88, 11.93, 9.74], [3.75, 10.84, 12.84], [1.88, 9.76, 14.4], [1.88, 11.92, 15.95], [3.75, 10.84, 19.03], [1.88, 9.76, 20.59], [1.88, 11.92, 22.14], [0.01, 10.84, 25.19], [1.88, 9.75, 26.71], [1.89, 11.92, 28.33], [1.87, 14.09, 6.63], [3.75, 13.0, 8.18], [3.75, 15.18, 9.74], [1.88, 14.09, 12.84], [-0.0, 13.01, 14.4], [-0.0, 15.17, 15.95], [1.88, 14.09, 19.03], [-0.0, 13.01, 20.59], [-0.0, 15.17, 22.14], [1.89, 14.12, 25.21], [0.01, 13.01, 26.72], [0.01, 15.17, 28.31], [3.75, 17.34, 6.63], [1.87, 16.25, 8.18], [1.88, 18.43, 9.74], [3.75, 17.34, 12.84], [1.88, 16.26, 14.4], [1.88, 18.43, 15.95], [3.75, 17.34, 19.03], [1.88, 16.26, 20.59], [1.88, 18.43, 22.14], [0.01, 17.37, 25.22], [1.88, 16.3, 26.75], [1.89, 18.44, 28.39], [1.98, 17.79, 54.81], [0.1, 0.23, 54.52], [0.1, 0.23, 52.69], [0.09, 0.23, 50.87], [1.97, 17.79, 50.69], [0.1, 0.23, 48.34], [1.97, 17.79, 48.14], [1.97, 17.79, 46.31], [1.97, 17.79, 44.48], [0.1, 0.23, 44.28], [1.97, 17.79, 41.93], [0.1, 0.23, 41.73], [0.1, 0.23, 39.9], [0.1, 0.23, 38.08], [1.97, 17.79, 37.88], [0.1, 0.23, 35.5], [1.97, 17.79, 35.39], [1.96, 2.17, 33.53], [1.93, 2.16, 31.73], [0.07, 0.22, 31.23], [1.98, 13.89, 54.81], [0.1, 15.84, 54.52], [0.1, 15.84, 52.69], [0.09, 15.84, 50.87], [1.97, 13.89, 50.69], [0.1, 15.84, 48.34], [1.97, 13.89, 48.14], [1.97, 13.89, 46.31], [1.97, 13.89, 44.48], [0.1, 15.84, 44.28], [1.97, 13.89, 41.93], [0.1, 15.84, 41.73], [0.1, 15.84, 39.9], [0.1, 15.84, 38.08], [1.97, 13.89, 37.88], [0.09, 15.84, 35.51], [1.98, 13.89, 35.38], [1.96, 17.8, 33.57], [1.94, 17.78, 31.78], [0.08, 15.84, 31.38], [1.98, 9.99, 54.81], [0.1, 11.94, 54.52], [0.1, 11.94, 52.69], [0.09, 11.94, 50.87], [1.97, 9.98, 50.69], [0.1, 11.94, 48.34], [1.97, 9.98, 48.14], [1.97, 9.98, 46.31], [1.97, 9.98, 44.48], [0.1, 11.94, 44.28], [1.97, 9.98, 41.93], [0.1, 11.94, 41.73], [0.1, 11.94, 39.9], [0.1, 11.94, 38.08], [1.97, 9.98, 37.88], [0.09, 11.93, 35.5], [1.98, 9.99, 35.38], [1.96, 13.87, 33.56], [1.94, 13.87, 31.76], [0.06, 11.92, 31.23], [1.98, 6.08, 54.81], [0.1, 8.03, 54.52], [0.1, 8.03, 52.69], [0.09, 8.03, 50.87], [1.97, 6.08, 50.69], [0.1, 8.03, 48.34], [1.97, 6.08, 48.14], [1.97, 6.08, 46.31], [1.97, 6.08, 44.48], [0.1, 8.03, 44.28], [1.97, 6.08, 41.93], [0.1, 8.03, 41.73], [0.1, 8.03, 39.9], [0.1, 8.03, 38.08], [1.97, 6.08, 37.88], [0.1, 8.03, 35.51], [1.98, 6.08, 35.39], [1.96, 9.99, 33.56], [1.94, 9.97, 31.77], [0.09, 8.01, 31.38], [1.98, 2.18, 54.81], [0.1, 4.13, 54.52], [0.1, 4.13, 52.69], [0.09, 4.13, 50.87], [1.97, 2.18, 50.69], [0.1, 4.13, 48.34], [1.97, 2.18, 48.14], [1.97, 2.18, 46.31], [1.97, 2.18, 44.48], [0.1, 4.13, 44.28], [1.97, 2.18, 41.93], [0.1, 4.13, 41.73], [0.1, 4.13, 39.9], [0.1, 4.13, 38.08], [1.97, 2.18, 37.88], [0.1, 4.12, 35.5], [1.98, 2.18, 35.36], [1.97, 6.06, 33.57], [1.95, 6.06, 31.78], [0.07, 4.11, 31.24]], "relaxed_positions_A": [[1.87, 1.08, 6.63], [3.75, 19.5, 8.18], [3.75, 2.17, 9.74], [1.88, 1.08, 12.84], [0.0, 0.0, 14.4], [3.75, 2.17, 15.95], [1.88, 1.08, 19.03], [0.0, 0.0, 20.59], [3.75, 2.17, 22.14], [1.88, 1.08, 25.23], [0.01, 0.03, 26.78], [0.01, 2.18, 28.39], [3.75, 4.33, 6.63], [1.87, 3.25, 8.18], [1.88, 5.42, 9.74], [0.0, 4.34, 12.84], [1.88, 3.25, 14.4], [1.88, 5.42, 15.95], [0.0, 4.34, 19.03], [1.88, 3.25, 20.59], [1.88, 5.42, 22.14], [0.01, 4.31, 25.23], [1.88, 3.25, 26.78], [1.88, 5.42, 28.39], [1.87, 7.59, 6.63], [3.75, 6.5, 8.18], [3.75, 8.67, 9.74], [1.88, 7.59, 12.84], [0.0, 6.5, 14.4], [3.75, 8.67, 15.95], [1.88, 7.59, 19.03], [0.0, 6.5, 20.59], [3.75, 8.67, 22.14], [1.88, 7.55, 25.22], [0.01, 6.47, 26.77], [0.0, 8.7, 28.32], [3.75, 10.84, 6.63], [1.87, 9.75, 8.18], [1.88, 11.93, 9.74], [3.75, 10.84, 12.84], [1.88, 9.76, 14.4], [1.88, 11.92, 15.95], [3.75, 10.84, 19.03], [1.88, 9.76, 20.59], [1.88, 11.92, 22.14], [0.01, 10.84, 25.2], [1.88, 9.75, 26.72], [1.89, 11.92, 28.34], [1.87, 14.09, 6.63], [3.75, 13.0, 8.18], [3.75, 15.18, 9.74], [1.88, 14.09, 12.84], [0.0, 13.01, 14.4], [0.0, 15.17, 15.95], [1.88, 14.09, 19.03], [0.0, 13.01, 20.59], [0.0, 15.17, 22.14], [1.89, 14.1, 25.21], [0.01, 13.03, 26.74], [0.0, 15.18, 28.32], [3.75, 17.34, 6.63], [1.87, 16.25, 8.18], [1.88, 18.43, 9.74], [3.75, 17.34, 12.84], [1.88, 16.26, 14.4], [1.88, 18.43, 15.95], [3.75, 17.34, 19.03], [1.88, 16.26, 20.59], [1.88, 18.43, 22.14], [0.01, 17.36, 25.22], [1.88, 16.31, 26.75], [1.88, 18.45, 28.38], [1.97, 17.79, 54.82], [0.09, 0.23, 54.53], [0.09, 0.23, 52.71], [0.09, 0.23, 50.88], [1.96, 17.79, 50.7], [0.09, 0.23, 48.35], [1.97, 17.79, 48.15], [1.97, 17.79, 46.33], [1.97, 17.79, 44.5], [0.09, 0.23, 44.3], [1.97, 17.79, 41.94], [0.09, 0.23, 41.74], [0.09, 0.23, 39.92], [0.09, 0.23, 38.09], [1.97, 17.79, 37.89], [0.09, 0.23, 35.51], [1.97, 17.79, 35.38], [1.96, 2.17, 33.52], [1.94, 2.17, 31.72], [0.07, 0.23, 31.22], [1.97, 13.89, 54.82], [0.09, 15.83, 54.53], [0.09, 15.84, 52.71], [0.09, 15.83, 50.88], [1.96, 13.88, 50.7], [0.09, 15.83, 48.35], [1.97, 13.88, 48.15], [1.97, 13.88, 46.33], [1.97, 13.88, 44.5], [0.09, 15.83, 44.3], [1.97, 13.88, 41.94], [0.09, 15.83, 41.74], [0.09, 15.83, 39.92], [0.09, 15.83, 38.09], [1.97, 13.88, 37.89], [0.09, 15.84, 35.53], [1.97, 13.88, 35.38], [1.96, 17.8, 33.56], [1.96, 17.78, 31.76], [0.08, 15.83, 31.38], [1.97, 9.98, 54.82], [0.09, 11.93, 54.53], [0.09, 11.93, 52.71], [0.09, 11.93, 50.88], [1.96, 9.98, 50.7], [0.09, 11.93, 48.35], [1.97, 9.98, 48.15], [1.97, 9.98, 46.33], [1.97, 9.98, 44.5], [0.09, 11.93, 44.3], [1.97, 9.98, 41.94], [0.09, 11.93, 41.74], [0.09, 11.93, 39.92], [0.09, 11.93, 38.09], [1.97, 9.98, 37.89], [0.09, 11.93, 35.52], [1.97, 9.98, 35.38], [1.96, 13.87, 33.55], [1.95, 13.87, 31.75], [0.07, 11.93, 31.23], [1.97, 6.08, 54.82], [0.09, 8.03, 54.53], [0.09, 8.03, 52.71], [0.09, 8.03, 50.88], [1.96, 6.08, 50.7], [0.09, 8.03, 48.35], [1.97, 6.08, 48.15], [1.97, 6.08, 46.33], [1.97, 6.08, 44.5], [0.09, 8.03, 44.3], [1.97, 6.08, 41.94], [0.09, 8.03, 41.74], [0.09, 8.03, 39.92], [0.09, 8.03, 38.09], [1.97, 6.08, 37.89], [0.09, 8.03, 35.53], [1.97, 6.08, 35.38], [1.96, 9.99, 33.55], [1.95, 9.97, 31.75], [0.09, 8.02, 31.38], [1.97, 2.18, 54.82], [0.09, 4.13, 54.53], [0.09, 4.13, 52.71], [0.09, 4.13, 50.88], [1.96, 2.18, 50.7], [0.09, 4.13, 48.35], [1.97, 2.18, 48.15], [1.97, 2.18, 46.33], [1.97, 2.18, 44.5], [0.09, 4.13, 44.3], [1.97, 2.18, 41.94], [0.09, 4.13, 41.74], [0.09, 4.13, 39.92], [0.09, 4.13, 38.09], [1.97, 2.18, 37.89], [0.09, 4.12, 35.51], [1.97, 2.18, 35.35], [1.96, 6.06, 33.56], [1.96, 6.06, 31.76], [0.08, 4.11, 31.22]], "largest_force_eV_per_A": 0.022}, "notes_on_the_results": {"warnings": ["Alone, the slab of Sr₂ZnN₂ has states deep in its gap, as a face that isn't fully reconstructed does. Its bare levels, the dipole and the work may therefore be far from a real surface's, and so may the line-up where the crystals hardly bond.", "In r²SCAN's narrower gaps the two crystals' bands overlap, so charge that passes between them may make the offsets too small."]}, "run_times": ["structure search with the learned potential PET-MAD and D3 (172 atoms): 135 s on 16 vCPUs (AMD EPYC).", "r²SCAN+rVV10 potentials and edges of a bulk crystal in our DFT code, 2 runs (3 to 5 atoms): 3 to 4 s each on 16 vCPUs (AMD EPYC).", "HSE06 band edges of a bulk crystal in our DFT code, 2 runs (3 to 5 atoms): 6 s each on 16 vCPUs (AMD EPYC).", "r²SCAN+rVV10 relaxation of a slab in our DFT code, 3 runs (72 to 172 atoms): 77 to 1,240 s each on 16 vCPUs (Intel Xeon).", "r²SCAN+rVV10 single point of a slab in our DFT code, 3 runs (72 to 172 atoms): 120 to 956 s each on 16 vCPUs (Intel Xeon)."]}